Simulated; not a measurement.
{"series": "On α-AlF₃(01-12) at its sixfold site, one Al atom takes one CH₃CN after another", "what_changes": "their number", "about": "These values are gathered from the members' own records, and the series may have further members that aren't given here. A pair of members is compared in the methods that have both. The methods disagree on it if two put it in opposite orders, each by more than any stated margin, and it's otherwise too close to tell if one is within that margin. Signs are counted likewise. A percentage is null where the mean size is within the margin. Agreement between methods doesn't show that they're right.", "quantities": [{"quantity": "the energy to take up the last ligand, in eV", "methods_and_checks": ["A model of a step in thermal atomic layer etching. Materials and reagents are varied systematically, so this pair needn't be a known or workable etch. Each value is the energy of its equation's right side less the left, so a large positive one is a very unfavourable step. What isn't in square brackets is a gas. Each gas is the one written molecule, though some would condense or form dimers, as those of Al and Ga do strongly. Plane-wave PAW DFT, with no zero-point terms. Learned potentials proposed the structures, r²SCAN+rVV10 converged them, and any other method is a single point on those. RPBE has no dispersion term, so can put a state that dispersion binds, as it does a large adsorbed molecule, far too high. This sort of step hasn't been checked against measurements on surfaces. With two or more ligands on the atom, one search alone can miss a far lower form. "], "members": [{"member": "1", "note": "[surface] + CH₃CN → [Al with 1 CH₃CN]. With 1 CH₃CN, 1 of the surface's own F has gone to a new site, and that state's energy includes this, on which the methods can differ much. By a learned potential, the surface with 1 CH₃CN on its Al atom is metastable by about 0.3 eV.", "r²SCAN+rVV10": -1.68, "HSE06-D3(BJ)": -1.53, "rev-vdW-DF2": -1.47, "RPBE": -0.75, "ωB97M-V": -1.59}, {"member": "2", "note": "[Al with 1 CH₃CN] + CH₃CN → [Al with 2 CH₃CN]. With 1 CH₃CN, 1 of the surface's own F has gone to a new site, and that state's energy includes this, on which the methods can differ much. With 2 CH₃CN, the Al atom has moved 3.1 Å from its site, and is already partly removed. By a learned potential, the surface with 2 CH₃CN on its Al atom is metastable by about 2.1 eV.", "r²SCAN+rVV10": 0.01, "HSE06-D3(BJ)": -0.12, "rev-vdW-DF2": -0.18, "RPBE": -0.29, "ωB97M-V": 0.01}], "agreement": {"margin": 0.03, "all methods but RPBE": {"on_each_member's_sign": {"agree": 1, "disagree": 0, "too_close_to_tell": 1}, "on_each_pair's_order": {"agree": 1, "disagree": 0}}, "all methods": {"on_each_member's_sign": {"agree": 1, "disagree": 0, "too_close_to_tell": 1}, "on_each_pair's_order": {"agree": 1, "disagree": 0}}, "HSE06-D3(BJ) against r²SCAN+rVV10": {"on_each_member's_sign": {"agree": 1, "disagree": 0, "too_close_to_tell": 1}, "on_each_pair's_order": {"agree": 1, "disagree": 0}, "mean_difference": 0.01, "mean_absolute_difference_as_percent_of_the_mean_size": 16.6, "mean_absolute_difference_in_changes_between_members_as_percent_of_their_mean_size": 16.6}, "rev-vdW-DF2 against r²SCAN+rVV10": {"on_each_member's_sign": {"agree": 1, "disagree": 0, "too_close_to_tell": 1}, "on_each_pair's_order": {"agree": 1, "disagree": 0}, "mean_difference": 0.01, "mean_absolute_difference_as_percent_of_the_mean_size": 23.7, "mean_absolute_difference_in_changes_between_members_as_percent_of_their_mean_size": 23.7}, "ωB97M-V against r²SCAN+rVV10": {"on_each_member's_sign": {"agree": 1, "disagree": 0, "too_close_to_tell": 1}, "on_each_pair's_order": {"agree": 1, "disagree": 0}, "mean_difference": 0.045, "mean_absolute_difference_as_percent_of_the_mean_size": 5.3, "mean_absolute_difference_in_changes_between_members_as_percent_of_their_mean_size": 5.3}, "RPBE against r²SCAN+rVV10": {"on_each_member's_sign": {"agree": 1, "disagree": 0, "too_close_to_tell": 1}, "on_each_pair's_order": {"agree": 1, "disagree": 0}, "mean_difference": 0.315, "mean_absolute_difference_as_percent_of_the_mean_size": 72.8, "mean_absolute_difference_in_changes_between_members_as_percent_of_their_mean_size": 72.8}}}, {"quantity": "the energy for the atom to leave with its ligands, in eV", "methods_and_checks": ["A model of a step in thermal atomic layer etching. Materials and reagents are varied systematically, so this pair needn't be a known or workable etch. Each value is the energy of its equation's right side less the left, so a large positive one is a very unfavourable step. What isn't in square brackets is a gas. Each gas is the one written molecule, though some would condense or form dimers, as those of Al and Ga do strongly. Plane-wave PAW DFT, with no zero-point terms. Learned potentials proposed the structures, r²SCAN+rVV10 converged them, and any other method is a single point on those. RPBE has no dispersion term, so can put a state that dispersion binds, as it does a large adsorbed molecule, far too high. This sort of step hasn't been checked against measurements on surfaces. With two or more ligands on the atom, one search alone can miss a far lower form. "], "members": [{"member": "1", "note": "[Al with 1 CH₃CN] → [vacancy] + AlF₃(CH₃CN). With 1 CH₃CN, 1 of the surface's own F has gone to a new site, and that state's energy includes this, on which the methods can differ much. By a learned potential, the surface with 1 CH₃CN on its Al atom is metastable by about 0.3 eV. In r²SCAN+rVV10 the vacancy can heal by 0.8 eV.", "r²SCAN+rVV10": 5.95, "HSE06-D3(BJ)": 5.4, "rev-vdW-DF2": 4.94, "RPBE": 2.93, "ωB97M-V": 5.71}, {"member": "2", "note": "[Al with 2 CH₃CN] → [vacancy] + AlF₃(CH₃CN)₂. With 2 CH₃CN, the Al atom has moved 3.1 Å from its site, and is already partly removed. By a learned potential, the surface with 2 CH₃CN on its Al atom is metastable by about 2.1 eV. In r²SCAN+rVV10 the vacancy can heal by 0.8 eV.", "r²SCAN+rVV10": 5.47, "HSE06-D3(BJ)": 5.12, "rev-vdW-DF2": 4.74, "RPBE": 3.04, "ωB97M-V": 5.28}], "agreement": {"margin": 0.03, "all methods but RPBE": {"on_each_member's_sign": {"agree": 2, "disagree": 0}, "on_each_pair's_order": {"agree": 1, "disagree": 0}}, "all methods": {"on_each_member's_sign": {"agree": 2, "disagree": 0}, "on_each_pair's_order": {"agree": 0, "disagree": 1}}, "HSE06-D3(BJ) against r²SCAN+rVV10": {"on_each_member's_sign": {"agree": 2, "disagree": 0}, "on_each_pair's_order": {"agree": 1, "disagree": 0}, "mean_difference": -0.45, "mean_absolute_difference_as_percent_of_the_mean_size": 7.9, "mean_absolute_difference_in_changes_between_members_as_percent_of_their_mean_size": 41.7}, "rev-vdW-DF2 against r²SCAN+rVV10": {"on_each_member's_sign": {"agree": 2, "disagree": 0}, "on_each_pair's_order": {"agree": 1, "disagree": 0}, "mean_difference": -0.87, "mean_absolute_difference_as_percent_of_the_mean_size": 15.2, "mean_absolute_difference_in_changes_between_members_as_percent_of_their_mean_size": 58.3}, "ωB97M-V against r²SCAN+rVV10": {"on_each_member's_sign": {"agree": 2, "disagree": 0}, "on_each_pair's_order": {"agree": 1, "disagree": 0}, "mean_difference": -0.215, "mean_absolute_difference_as_percent_of_the_mean_size": 3.8, "mean_absolute_difference_in_changes_between_members_as_percent_of_their_mean_size": 10.4}, "RPBE against r²SCAN+rVV10": {"on_each_member's_sign": {"agree": 2, "disagree": 0}, "on_each_pair's_order": {"agree": 0, "disagree": 1}, "mean_difference": -2.72, "mean_absolute_difference_as_percent_of_the_mean_size": 47.7, "mean_absolute_difference_in_changes_between_members_as_percent_of_their_mean_size": 122.9}}}, {"quantity": "the energy of the whole removal from this site, in eV", "methods_and_checks": ["A model of a step in thermal atomic layer etching. Materials and reagents are varied systematically, so this pair needn't be a known or workable etch. Each value is the energy of its equation's right side less the left, so a large positive one is a very unfavourable step. What isn't in square brackets is a gas. Each gas is the one written molecule, though some would condense or form dimers, as those of Al and Ga do strongly. Plane-wave PAW DFT, with no zero-point terms. Learned potentials proposed the structures, r²SCAN+rVV10 converged them, and any other method is a single point on those. RPBE has no dispersion term, so can put a state that dispersion binds, as it does a large adsorbed molecule, far too high. This sort of step hasn't been checked against measurements on surfaces. With two or more ligands on the atom, one search alone can miss a far lower form. "], "members": [{"member": "1", "note": "[surface] + CH₃CN → [vacancy] + AlF₃(CH₃CN). In r²SCAN+rVV10 the vacancy can heal by 0.8 eV.", "r²SCAN+rVV10": 4.26, "HSE06-D3(BJ)": 3.87, "rev-vdW-DF2": 3.47, "RPBE": 2.18, "ωB97M-V": 4.12}, {"member": "2", "note": "[surface] + 2 CH₃CN → [vacancy] + AlF₃(CH₃CN)₂. In r²SCAN+rVV10 the vacancy can heal by 0.8 eV.", "r²SCAN+rVV10": 3.8, "HSE06-D3(BJ)": 3.46, "rev-vdW-DF2": 3.09, "RPBE": 2.0, "ωB97M-V": 3.7}], "agreement": {"margin": 0.03, "all methods but RPBE": {"on_each_member's_sign": {"agree": 2, "disagree": 0}, "on_each_pair's_order": {"agree": 1, "disagree": 0}}, "all methods": {"on_each_member's_sign": {"agree": 2, "disagree": 0}, "on_each_pair's_order": {"agree": 1, "disagree": 0}}, "HSE06-D3(BJ) against r²SCAN+rVV10": {"on_each_member's_sign": {"agree": 2, "disagree": 0}, "on_each_pair's_order": {"agree": 1, "disagree": 0}, "mean_difference": -0.365, "mean_absolute_difference_as_percent_of_the_mean_size": 9.1, "mean_absolute_difference_in_changes_between_members_as_percent_of_their_mean_size": 10.9}, "rev-vdW-DF2 against r²SCAN+rVV10": {"on_each_member's_sign": {"agree": 2, "disagree": 0}, "on_each_pair's_order": {"agree": 1, "disagree": 0}, "mean_difference": -0.75, "mean_absolute_difference_as_percent_of_the_mean_size": 18.6, "mean_absolute_difference_in_changes_between_members_as_percent_of_their_mean_size": 17.4}, "ωB97M-V against r²SCAN+rVV10": {"on_each_member's_sign": {"agree": 2, "disagree": 0}, "on_each_pair's_order": {"agree": 1, "disagree": 0}, "mean_difference": -0.12, "mean_absolute_difference_as_percent_of_the_mean_size": 3.0, "mean_absolute_difference_in_changes_between_members_as_percent_of_their_mean_size": 8.7}, "RPBE against r²SCAN+rVV10": {"on_each_member's_sign": {"agree": 2, "disagree": 0}, "on_each_pair's_order": {"agree": 1, "disagree": 0}, "mean_difference": -1.94, "mean_absolute_difference_as_percent_of_the_mean_size": 48.1, "mean_absolute_difference_in_changes_between_members_as_percent_of_their_mean_size": 60.9}}}, {"quantity": "the energy of the whole removal from the bulk crystal, in eV", "methods_and_checks": ["A model of a step in thermal atomic layer etching. Materials and reagents are varied systematically, so this pair needn't be a known or workable etch. Each value is the energy of its equation's right side less the left, so a large positive one is a very unfavourable step. What isn't in square brackets is a gas. Each gas is the one written molecule, though some would condense or form dimers, as those of Al and Ga do strongly. Plane-wave PAW DFT, with no zero-point terms. Learned potentials proposed the structures, r²SCAN+rVV10 converged them, and any other method is a single point on those. RPBE has no dispersion term, so can put a state that dispersion binds, as it does a large adsorbed molecule, far too high. This sort of step hasn't been checked against measurements on surfaces. With two or more ligands on the atom, one search alone can miss a far lower form. "], "members": [{"member": "1", "note": "[Al's share of the crystal] + CH₃CN → AlF₃(CH₃CN).", "r²SCAN+rVV10": 1.93, "HSE06-D3(BJ)": 1.7, "rev-vdW-DF2": 1.48, "RPBE": 0.67, "ωB97M-V": 1.85}, {"member": "2", "note": "[Al's share of the crystal] + 2 CH₃CN → AlF₃(CH₃CN)₂.", "r²SCAN+rVV10": 1.47, "HSE06-D3(BJ)": 1.3, "rev-vdW-DF2": 1.1, "RPBE": 0.49, "ωB97M-V": 1.43}], "agreement": {"margin": 0.03, "all methods but RPBE": {"on_each_member's_sign": {"agree": 2, "disagree": 0}, "on_each_pair's_order": {"agree": 1, "disagree": 0}}, "all methods": {"on_each_member's_sign": {"agree": 2, "disagree": 0}, "on_each_pair's_order": {"agree": 1, "disagree": 0}}, "HSE06-D3(BJ) against r²SCAN+rVV10": {"on_each_member's_sign": {"agree": 2, "disagree": 0}, "on_each_pair's_order": {"agree": 1, "disagree": 0}, "mean_difference": -0.2, "mean_absolute_difference_as_percent_of_the_mean_size": 11.8, "mean_absolute_difference_in_changes_between_members_as_percent_of_their_mean_size": 13.0}, "rev-vdW-DF2 against r²SCAN+rVV10": {"on_each_member's_sign": {"agree": 2, "disagree": 0}, "on_each_pair's_order": {"agree": 1, "disagree": 0}, "mean_difference": -0.41, "mean_absolute_difference_as_percent_of_the_mean_size": 24.1, "mean_absolute_difference_in_changes_between_members_as_percent_of_their_mean_size": 17.4}, "ωB97M-V against r²SCAN+rVV10": {"on_each_member's_sign": {"agree": 2, "disagree": 0}, "on_each_pair's_order": {"agree": 1, "disagree": 0}, "mean_difference": -0.06, "mean_absolute_difference_as_percent_of_the_mean_size": 3.5, "mean_absolute_difference_in_changes_between_members_as_percent_of_their_mean_size": 8.7}, "RPBE against r²SCAN+rVV10": {"on_each_member's_sign": {"agree": 2, "disagree": 0}, "on_each_pair's_order": {"agree": 1, "disagree": 0}, "mean_difference": -1.12, "mean_absolute_difference_as_percent_of_the_mean_size": 65.9, "mean_absolute_difference_in_changes_between_members_as_percent_of_their_mean_size": 60.9}}}]}